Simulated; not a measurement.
{"property": "local vibrational modes of a defect", "host": "zinc-blende InP", "formula": "InP", "defect": "Be on a site of In", "symbol": "Be_In", "charge": "-1", "space_group_of_the_host": "F-43m", "series": ["Local modes of an atom on a site of In in zinc-blende InP", "Local modes of Be_In in zinc-blende InP, by charge", "Local modes of Be_In(-1) across hosts"], "method": "Every value is calculated by DFT, and not measured, in the plane-wave PAW program VASP 6.6.1, and is in the meta-GGA r²SCAN unless it's under another method's name. The cell has 64 sites, on the lattice of r²SCAN in our DFT code, with a shifted 2×2×2 k-mesh, a cutoff of 500 eV and the PAW files Be, In_d and P_GW. Its charge has a uniform background, and its forces no correction for that. Each run began with a rough one in PBEsol, from neutral atoms, whose mismatch in charge can set off a BRMIX warning there. The form and spin that it starts from were the lowest at this charge in HSE06, in a search of many sites, shapes and spins in our DFT code, on an earlier build, in which this charge is stable for some Fermi levels. That leaves out states whose carrier spreads into the host's bands. Such a search misses a lower form in about 4% of cases. r²SCAN relaxed that start, and moved the light atom (Be#1) by ±0.02 Å along three axes. The other force constants began as the perfect supercell's in r²SCAN, with guessed springs for new bonds. Those that a local mode needs were then calculated, by further moves along it, until at least 95% of it lay along calculated moves. That analysis is by our own code. To compare methods, r²SCAN, the screened hybrid HSE06 and the GGAs PBEsol and RPBE were each set to relax the defect in a cell of 64 sites with one k-point, and to move it there along the highest of those modes, up to three (only the highest of a degenerate set), allowing for a small change in their shape. All keep that one lattice. Each method's own would change its values. There is no dispersion term, spin–orbit coupling, temperature or zero-point expansion of the lattice.", "lab_check": "For modes of heavier atoms, r²SCAN passed a check against 45 measured lines in semiconductors, with none in an oxide. It found no mode for one. Its harmonic values of the rest were 2.0% off on average and 9% at worst, and its changes between defects in one host were 8% off, with the right sign in 269 of the 270 that were over 3%. HSE06 was about 2% off, and PBEsol and RPBE 3 to 4% too low. Over both H and heavier atoms, 45 isotope shifts were 4.6% off. Most of the measured lines were read in abstracts, reviews and tables, and no mode in a gap of the host's bands was among them.", "known_error": "No larger cell was tried in this host. In silicon, a cell of this size with this k-mesh mostly gave wavenumbers up to 3% lower than one of 216 sites, and another structure for H beside Pt or Ag. Harder PAW files at 950 eV changed 115 defects' modes by 0.5% on average and 7% at most. Moving every atom changed three defects' by at most 0.2%. A mode near a band's edge can count as local in one cell and not in another, and one can be missed if it's weakly localised, above all in a gap, or if it lies mostly on a displaced neighbour. Under 1,000 cm⁻¹ HSE06's values, which come from its forces, are now and then rough. ", "definitions": "A local mode here lies outside the perfect crystal's phonon bands (over 1% above their top, or in a gap and 2.5% clear of them), and has at least 30% of its kinetic energy on the light atoms and their neighbours. The defect's other atoms may have modes of their own, which are given apart, and only where they were calculated and lie over 2% above the bands. The point group is that of the atoms within about 3 Å of the defect, to 0.05 Å. Modes that it makes degenerate are given as one, at their mean, since the cell's shape and its k-points can split them, and can lower the point group too. Wavenumbers are harmonic unless they're called anharmonic, and are for each element's commonest isotope. Whether a mode shows in infrared absorption or Raman scattering isn't calculated. A light atom's force constants and own wavenumbers are with every other atom held, along its three principal axes, and aren't lines of a spectrum. Its quartiles are those of the wavenumbers among which its kinetic energy along that axis is shared once all atoms move. Inside the host's bands these are rough, since they rest mostly on the perfect crystal's force constants, and are no sharp lines. A small v is a vacancy.", "notes": ["In the run with a net spin of 2 μB the energy stopped changing before the density was self-consistent, so that energy is rough."], "structure_in_r²SCAN": {"shape": "One Be lies on a 4-fold site of In, with 4 P at 2.28 Å.", "point_group": "Td", "atoms_Å": {"Be#1": "0.000 0.000 0.000", "P#2": "-1.313 -1.315 1.314", "P#3": "1.314 1.315 1.313", "P#4": "-1.313 1.315 -1.314", "P#5": "1.314 -1.314 -1.315"}, "largest_force_left_eV/Å": 0.007}, "electrons_in_r²SCAN": {"net_spin_μB": 0, "least_gap_within_one_spin_at_the_k_point_eV": 2.04, "energies_of_other_net_spins_above_it_unrelaxed_with_64_sites_and_one_k_point_eV": {"2 μB": 1.97}}, "top_of_the_host's_phonon_bands_in_r²SCAN": "341 cm⁻¹, from the force constants of a perfect cell of 216 sites. Those lack the long-range field of the longest longitudinal optical waves, which may lie higher, or in a gap. Without that field a gap among the optical bands can also close, and a mode in it then isn't listed.", "local_modes": [{"r²SCAN_wavenumber_cm⁻¹": 440, "degeneracy": 3, "split_in_this_cell_into_cm⁻¹": [440, 440, 439], "lies": "29% above the host's phonon bands", "shares_of_its_kinetic_energy": {"Be#1": 0.81, "P#2": 0.04, "P#3": 0.04, "P#4": 0.04, "P#5": 0.04}, "by_method_with_64_sites_and_one_k_point_cm⁻¹": {"r²SCAN": 447, "HSE06": 454, "PBEsol": 464, "RPBE": 468}, "methods'_range_as_%_of_their_mean": 4.7}, {"r²SCAN_wavenumber_cm⁻¹": 245, "degeneracy": 3, "split_in_this_cell_into_cm⁻¹": [247, 245, 243], "lies": "in the gap between the host's phonon bands, from 179 to 295 cm⁻¹", "shares_of_its_kinetic_energy": {"P#5": 0.16, "P#3": 0.16, "P#2": 0.16, "P#4": 0.15, "Be#1": 0.13}, "by_method_with_64_sites_and_one_k_point_cm⁻¹": {"r²SCAN": 243, "HSE06": 246, "PBEsol": 235, "RPBE": 240}, "methods'_range_as_%_of_their_mean": 4.4}], "light_atoms_in_r²SCAN": [{"atom": "Be#1", "neighbours_Å": {"P#3": 2.276, "P#2": 2.276, "P#4": 2.276, "P#5": 2.276}, "principal_axes": [{"axis": "-0.76 -0.63 -0.16", "force_constant_eV/Å²": 5.56, "own_wavenumber_cm⁻¹": 410, "quartiles_cm⁻¹": [440, 440, 440]}, {"axis": "-0.16 -0.06 0.99", "force_constant_eV/Å²": 5.55, "own_wavenumber_cm⁻¹": 409, "quartiles_cm⁻¹": [440, 440, 440]}, {"axis": "-0.63 0.77 -0.06", "force_constant_eV/Å²": 5.55, "own_wavenumber_cm⁻¹": 409, "quartiles_cm⁻¹": [440, 440, 440]}]}], "bonds_by_method_with_64_sites_and_one_k_point_Å": {"mean from Be#1 to P#3, P#2, P#4 and P#5": {"r²SCAN": 2.274, "HSE06": 2.274, "PBEsol": 2.264, "RPBE": 2.246}}, "host_crystal": {"primitive_cell_Å": ["2.9534 -2.9534 0.0000", "-2.9534 0.0000 -2.9533", "2.9534 2.9534 0.0000"], "supercell_matrices": {"64 sites": [[-2, -4, -2], [-2, 0, 2], [-2, 0, -2]]}}, "run_times": ["r²SCAN relaxation, force constants and local modes, in VASP, in the small cell, on a 2×2×2 k-mesh (64 atoms): 6,813 s on 32 vCPUs (Intel Xeon).", "r²SCAN relaxation and displacements, in VASP, in the small cell (64 atoms): 1,010 s on 16 vCPUs (Intel Xeon).", "HSE06 relaxation and displacements, in VASP, in the small cell (64 atoms): 2,155 s on 32 vCPUs (AMD EPYC).", "PBEsol relaxation and displacements, in VASP, in the small cell (64 atoms): 263 s on 16 vCPUs (AMD EPYC).", "RPBE relaxation and displacements, in VASP, in the small cell (64 atoms): 407 s on 16 vCPUs (AMD EPYC).", "r²SCAN single point at another spin, in VASP, in the small cell (64 atoms): 190 s on 16 vCPUs (AMD EPYC)."]}